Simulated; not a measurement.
{"formula": "InCm2SbO7", "space_group": "Imma", "property": "effective masses", "method": {"name": "r²SCAN without spin–orbit coupling or phonons, as the bare bands' conductivity masses, averaged over each edge's carriers at 300 K", "program": "The DFT code and BoltzTraP2 26.3.1", "known_error": "We have no test on magnets or on f bands, whose masses depend strongly on the functional."}, "notes": ["A carrier's mass is the harmonic mean over directions.", "The distance to the next band is the least at one k-point, among the states within 0.1 eV of the edge.", "A density-of-states mass is that of one band with both spins which would hold as many carriers.", "The moments are held in their order, which a real crystal may have lost at 300 K. Another order, even of nearly the same energy, can halve or double a heavy mass.", "In reality an actinide's 5f bands are much changed by spin–orbit coupling and by correlation, which are left out, so the figures for any edge that is made of them are only a rough guide.", "Coordinates of k are in the reciprocal axes of the conventional cell.", "The remaining notes are on the crystal's structure and ground state.", "Nearly all the compounds of Cm from which the hull is built are copies of like elements' compounds, so a missing competing phase is likelier than usual.", "The gap of an oxide of Zn, Cd, In or tetravalent Sn in r²SCAN is often half the real one.", "With spin–orbit coupling a gap in r²SCAN is usually too narrow, so it needn't be nearer the real one than the gap without.", "r²SCAN can choose the wrong magnetic order, or give one to a crystal that really has none."], "structure": {"cell": {"a": 7.428, "b": 7.583, "c": 10.604}, "sites": [["In", "4c", 0.25, 0.25, 0.25], ["Cm", "4a", 0, 0, 0], ["Cm", "4d", 0.25, 0.25, 0.75], ["Sb", "4b", 0, 0, 0.5], ["O", "4e", 0, 0.25, 0.1504], ["O", "4e", 0, 0.25, 0.5649], ["O", "4e", 0, 0.25, 0.8724], ["O", "16j", 0.1967, 0.0277, 0.376]], "relaxed_in": "r²SCAN", "starting_structure": "a guess, made by putting other elements into another crystal's structure, with its cell estimated from like compounds, by learned potentials and a fit to DFT's volumes"}, "values": {"electron_mass_mₑ": 0.33, "electron_masses_by_direction_mₑ": {"along b": 0.32, "along c": 0.33, "along a": 0.34}, "electron_density_of_states_mass_mₑ": 0.31, "effective_density_of_conduction_states_at_300_K_per_cm3": 4.4e+18, "conduction_bottom_at": "Γ", "distance_to_the_next_conduction_band_of_its_spin_eV": 1.47, "distance_to_the_conduction_bottom_of_the_other_spin_eV": 0.0, "hole_mass_mₑ": 2.8, "hole_masses_by_direction_mₑ": {"along a": 1.3, "along b": 5.8, "along c": 8.6}, "hole_density_of_states_mass_mₑ": 5.0, "effective_density_of_valence_states_at_300_K_per_cm3": 2.8e+20, "valence_top_at": "near k = (0.62, 0, 0)", "distance_to_the_next_valence_band_of_its_spin_eV": 0.0, "distance_to_the_valence_top_of_the_other_spin_eV": 0.02}, "ground_state": {"method": "r²SCAN", "program": "dft", "energy_above_hull_meV_per_atom": 0, "magnetic_order": "ferrimagnetic"}, "notes_on_the_results": {"notes": ["The remaining notes are on the crystal's structure and ground state.", "Its opposed Cm moments are equal, as in an antiferromagnet, and it counts as ferrimagnetic only because no symmetry relates their sites."]}, "run_times": {"this_property": ["r²SCAN single point with band energies, 7 runs (22 atoms, 5×5×5 k-mesh, spin-polarised): from 23 s (bands at 60 k-points) to 3.4 min (bands at 320 k-points) on 16 vCPUs, summing to 11 min.", "BoltzTraP2, band interpolation and Boltzmann transport (22 atoms, 8 bands, 557 irreducible k-points): 19 s on 4 vCPUs (AMD EPYC).", "Together these used 3.1 vCPU-hours."]}}